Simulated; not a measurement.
{"property": "cleavage with guests", "host": "Al", "host_structure": "fcc", "plane": "(1 1 1)", "guest": "H between sites", "coverage": "4.84 per nm², which is 1 in 3 of the plane's own cells", "series": ["The cleavage of fcc Al on (1 1 1), with guests between sites, 1 in 3 cells", "The cleavage of fcc Al on (1 1 1), with H between sites"], "definition": "The guests lie in an ordered sheet at the cut. The work of separation is the energy to part the crystal at a cut, per unit area, and so is the sum of the two new faces' energies. The rigid one moves the two sides apart with no atom relaxed, and the traction is its slope with the opening. The relaxed work's change for each guest is the guest's energy on the new face less that in the crystal, which is the segregation energy in Rice and Wang's theory of embrittlement. A negative one weakens the crystal. The number of guests is fixed, as in a fast fracture, and every cell is neutral. The relaxed work takes them from their lowest form in the crystal to their lowest on a face, and the rigid one parts the crystal as it has relaxed around them. The rigid values are those of one cut. The cut one layer further along, or one that leaves the guests on the other half, can be weaker. Other defects of the same atoms in the crystal, such as a guest on a host atom's site, with that atom pushed out, weren't searched, and may be lower. The z axis is the plane's normal, so a slab's upper face is (1 1 1).", "method": "r²SCAN in VASP 6.6.1 (a patched build), on 21 sites that are 16.1 Å thick, in a cell of 4.88 × 4.88 Å at 60°, with about 12.5 Å of vacuum once they're apart. The learned potential PET-MAD ranked the plane's cuts, of which r²SCAN's lowest was taken, and searched the clean faces for a reconstruction in this cell. It then relaxed the guest from a grid over the faces and from just under them, and from the crystal's empty spheres near the cut, in 136 relaxations. r²SCAN relaxed the lowest forms, and every value and structure here is DFT's. In the crystal the plane's lattice and the cell's lean were held, and its height relaxed on the coarser mesh, so the traction at no opening isn't quite zero. The guest was given no moment of its own in its relaxations. Proposed forms in which a layer peels off, or a whole dense plane of a clean face slides onto other sites, were left out, since in a metastable crystal they begin another phase. The slab's middle, with 3 of its atoms, was held as in the crystal. The rest was relaxed on 64 k-points, and the energy is on 169 k-points, with Methfessel–Paxton smearing of 0.4 eV and, where its faces differ, a dipole correction. A relaxation had that only if the slab has a gap and its two vacuum levels differ by over 1 eV. The closed cell has the same points in the plane, and its cut was opened by lengthening its third vector, with fewer points along that as it opens, which can move the curve's tail by up to 3% of the work. All values are from plane waves to 600 eV and the PAW datasets Al and H_GW. Stresses were corrected for the basis's Pulay stress. The clean cells were run without spin. PBEsol, RPBE and r²SCAN+rVV10 repeated the key energies, and the traction at r²SCAN's peak, as single points on its structures, strained to their own lattices, but for r²SCAN+rVV10, which is on r²SCAN's. The other functionals had the starting moments of r²SCAN's magnetic states, and tried no others. Bader's charges are from critic2. Neighbours are listed out to 3.44 Å, or to 1.22 times the nearest one's distance if that is more, and gaps are those on the k-mesh. There is no spin–orbit coupling, zero-point motion or temperature.", "known_errors": "On the cases calculated so far, the main method passed its check against published measurements, most of them taken from abstracts or at second hand: against hydrogen's measured heats of adsorption on metals, less those of solution, the sign was right in 16 of 16. The size was off by 27% (0.19 eV) at the median of 16, and typically 1.3 times the measured one, and the order was right in 96% of the pairs whose measurements differ by over 30%. In a few tests, a finer k-mesh, a thicker slab or single points in a second code, our DFT code, moved a guest's change in the relaxed work by about 0.01 eV, or under 1% of its cell's work. A harder search of 9 random cases moved none by over 0.01 eV. Those forms are included, but a face, or a guest on a site, may have a lower one too. The changes in the rigid work and the traction depend far more on the guest's form, and on how it lies to the cut: with N in AlN, two equally low forms give the first as 0.0 and −1.0 eV. ", "change_in_the_relaxed_work_eV_per_guest": {"r2SCAN": -0.6, "PBEsol": -0.5, "RPBE": -0.52, "r2SCAN+rVV10": -0.59}, "agreement_on_that_change": "The methods agree on the sign. They span 0.1 eV, or 18% of their mean size.", "change_in_the_relaxed_work_percent": {"r2SCAN": -24.7, "PBEsol": -19.4, "RPBE": -25.9, "r2SCAN+rVV10": -20.8}, "change_in_the_rigid_work_eV_per_guest": {"r2SCAN": -0.52, "PBEsol": -0.42, "RPBE": -0.46, "r2SCAN+rVV10": -0.51}, "change_in_the_peak_traction_percent": {"r2SCAN": -23.0, "PBEsol": -16.8, "RPBE": -20.4, "r2SCAN+rVV10": -22.0}, "agreement_on_the_traction's_change": "The methods agree on the sign. They span 6.2 percentage points, or 30% of their mean size.", "relaxed_work_of_separation_J_per_m2": {"with_guests": {"r2SCAN": 1.429, "PBEsol": 1.571, "RPBE": 1.117, "r2SCAN+rVV10": 1.751}, "clean": {"r2SCAN": 1.898, "PBEsol": 1.949, "RPBE": 1.506, "r2SCAN+rVV10": 2.21}}, "peak_traction_GPa": {"with_guests": {"r2SCAN": 10.6, "PBEsol": 10.2, "RPBE": 8.69, "r2SCAN+rVV10": 11.0}, "clean": {"r2SCAN": 13.7, "PBEsol": 12.3, "RPBE": 10.9, "r2SCAN+rVV10": 14.1}}, "cut": {"bonds_broken_in_the_cell": "9 Al–Al of 2.82 Å", "outermost_atoms": "3 Al on both faces", "gap_between_its_atomic_planes_ang": 2.3}, "perfect_crystal_r2SCAN": {"space_group": "Fm-3m (225)", "conventional_cell_to_which_the_indices_refer": {"a_ang": 3.988}, "atoms": [{"element": "Al", "neighbours_ang": "12 Al at 2.820", "bader_charge_e": 0.0}]}, "guest_in_the_crystal_r2SCAN": {"distance_from_the_cut's_middle_ang": 0.52, "neighbours_ang": "4 Al at 1.837, 3 Al at 3.232, 6 Al at 3.292, 3 Al at 3.352", "bader_charge_e": -1.2, "expansion_along_the_normal_on_the_coarser_mesh_ang": 0.07, "that_on_the_finer_mesh_estimated_from_its_remaining_stress_ang": 0.11, "starts_on_the_coarser_mesh": [{"start": "one of the search's", "ended": "as the one given"}, {"start": "one of the search's", "energy_eV": 0.09, "distance_from_the_cut's_middle_ang": 0.0, "neighbours_ang": "6 Al at 2.038, 6 Al at 3.435"}, {"start": "a shake of the best", "energy_eV": 0.0}], "structure": {"cell_ang": [[4.23, -2.442, 0.0], [4.23, 2.442, 0.0], [-1.41, 0.814, 16.189]], "atoms_ang": ["Al 1.415 0.805 1.274", "Al 2.834 1.624 3.492", "Al 4.236 2.434 5.789", "Al 5.645 3.247 8.091", "Al 7.054 4.061 10.393", "Al 8.465 4.889 12.691", "Al 9.952 5.645 14.976", "Al 4.235 0.805 1.137", "Al 5.645 1.609 3.492", "Al 7.053 2.434 5.788", "Al 8.465 3.248 8.092", "Al 9.874 4.062 10.393", "Al 11.296 4.869 12.691", "Al 12.694 5.780 14.975", "Al 7.055 0.805 1.137", "Al 8.457 1.623 3.491", "Al 9.875 2.431 5.789", "Al 11.284 3.247 8.092", "Al 12.695 4.061 10.391", "Al 14.093 4.869 12.691", "Al 15.435 5.645 14.975", "H 12.694 4.061 15.628"]}}, "guest_on_a_face_r2SCAN": {"face": "upper", "height_over_the_host's_outermost_atom_ang": 0.92, "neighbours_ang": "3 Al at 1.909, 3 Al at 3.337", "bader_charge_e": -0.96, "work_function_eV": {"upper_face": 3.95, "lower_face": 4.1}, "starts_on_the_coarser_mesh": [{"start": "one of the search's", "energy_eV": 0.06, "face": "upper", "height_over_the_host's_outermost_atom_ang": 1.61, "neighbours_ang": "1 Al at 1.610"}, {"start": "one of the search's", "ended": "as the one given"}, {"start": "one of the search's", "energy_eV": 0.0}, {"start": "a shake of the best", "energy_eV": 0.0}], "structure": {"cell_ang": [[4.23, -2.442, 0.0], [4.23, 2.442, 0.0], [0.0, 0.0, 26.3]], "atoms_ang": ["Al 1.408 0.813 6.209", "Al 2.818 1.627 8.534", "Al 4.225 2.443 10.836", "Al 5.638 3.255 13.158", "Al 7.048 4.069 15.460", "Al 8.468 4.878 17.781", "Al 9.868 5.745 20.079", "Al 4.228 0.813 6.209", "Al 5.638 1.627 8.532", "Al 7.051 2.443 10.836", "Al 8.458 3.255 13.158", "Al 9.868 4.069 15.483", "Al 11.268 4.878 17.781", "Al 12.647 5.674 20.079", "Al 7.048 0.813 6.209", "Al 8.458 1.627 8.534", "Al 9.868 2.438 10.836", "Al 11.278 3.255 13.158", "Al 12.688 4.069 15.460", "Al 14.098 4.895 17.781", "Al 15.549 5.674 20.079", "H 5.638 1.627 20.995"]}}, "clean_slab_r2SCAN": {"work_function_eV": 4.08, "largest_move_from_the_crystal's_sites_ang": 0.04}, "rigid_opening_with_guests_r2SCAN": {"columns": ["opening_ang", "energy_J_per_m2", "traction_GPa"], "rows": ["0 | 0.0 | -0.89", "0.25 | 0.128 | 9.04", "0.45 | 0.329 | 10.6", "0.65 | 0.532 | 9.57", "0.9 | 0.746 | 7.64", "1.4 | 1.054 | 4.66", "2.2 | 1.314 | 2.18", "apart | 1.497 | –"]}, "rigid_opening_clean_r2SCAN": {"columns": ["opening_ang", "energy_J_per_m2", "traction_GPa"], "rows": ["0 | 0.0 | -0.17", "0.25 | 0.157 | 11.0", "0.45 | 0.409 | 13.6", "0.5 | 0.478 | 13.7", "0.65 | 0.68 | 13.1", "0.9 | 0.978 | 10.5", "1.4 | 1.39 | 5.91", "2.2 | 1.702 | 2.43", "apart | 1.903 | –"]}, "run_times": ["r²SCAN relaxation of the crystal, in VASP (1 atoms): 97 s on 16 vCPUs (AMD EPYC).", "a search of cuts and their faces on the learned potential PET-MAD (7 atoms): 77 s on 16 vCPUs (AMD EPYC).", "r²SCAN relaxation of a slab, in VASP (7 atoms): 46 s on 16 vCPUs (AMD EPYC).", "r²SCAN relaxation of a slab, from a shake, in VASP (7 atoms): 198 s on 16 vCPUs (AMD EPYC).", "a search of faces in a wider cell on the learned potential PET-MAD (21 atoms): 112 s on 16 vCPUs (AMD EPYC).", "r²SCAN relaxation of a slab, in VASP, 4 runs (21 to 22 atoms): 93 to 730 s each on 32 vCPUs (AMD EPYC, Intel Xeon).", "r²SCAN relaxation of a slab, from a shake, in VASP, 2 runs (21 to 22 atoms): 254 to 458 s each on 32 vCPUs (AMD EPYC, Intel Xeon).", "a search of a guest's sites on the learned potential PET-MAD (21 atoms): 66 s on 16 vCPUs (AMD EPYC).", "r²SCAN single point of the closed cell, in VASP, 3 runs (21 to 22 atoms): 128 to 346 s each on 32 vCPUs (AMD EPYC).", "r²SCAN single point of a slab, in VASP, 4 runs (21 to 22 atoms): 130 to 382 s each on 32 vCPUs (AMD EPYC).", "r²SCAN single point of a partly opened cut, in VASP, 13 runs (21 to 22 atoms): 199 to 780 s each on 32 vCPUs (AMD EPYC, Intel Xeon).", "PBEsol relaxation of the crystal, in VASP (1 atoms): 20 s on 16 vCPUs (AMD EPYC).", "PBEsol single point of the closed cell, in VASP, 2 runs (21 to 22 atoms): 110 to 128 s each on 32 vCPUs (AMD EPYC).", "PBEsol single point of a slab, in VASP, 4 runs (21 to 22 atoms): 53 to 139 s each on 32 vCPUs (AMD EPYC).", "PBEsol single point of a partly opened cut, in VASP, 2 runs (21 to 22 atoms): 146 to 207 s each on 32 vCPUs (AMD EPYC, Intel Xeon).", "RPBE relaxation of the crystal, in VASP (1 atoms): 23 s on 16 vCPUs (AMD EPYC).", "RPBE single point of the closed cell, in VASP, 2 runs (21 to 22 atoms): 122 to 160 s each on 32 vCPUs (AMD EPYC).", "RPBE single point of a slab, in VASP, 4 runs (21 to 22 atoms): 56 to 154 s each on 32 vCPUs (AMD EPYC).", "RPBE single point of a partly opened cut, in VASP, 2 runs (21 to 22 atoms): 170 to 191 s each on 32 vCPUs (AMD EPYC, Intel Xeon).", "r²SCAN+rVV10 single point of the closed cell, in VASP, 2 runs (21 to 22 atoms): 295 to 396 s each on 32 vCPUs (AMD EPYC).", "r²SCAN+rVV10 single point of a slab, in VASP, 4 runs (21 to 22 atoms): 133 to 466 s each on 32 vCPUs (AMD EPYC, Intel Xeon).", "r²SCAN+rVV10 single point of a partly opened cut, in VASP, 2 runs (21 to 22 atoms): 476 to 601 s each on 32 vCPUs (AMD EPYC, Intel Xeon).", "a search of a guest's sites under the faces on the learned potential PET-MAD (21 atoms): 45 s on 16 vCPUs (Intel Xeon).", "a search of a guest's sites in the crystal on the learned potential PET-MAD (21 atoms): 98 s on 16 vCPUs (AMD EPYC).", "r²SCAN relaxation of the crystal with its guest, in VASP, 2 runs (22 atoms): 236 to 288 s each on 32 vCPUs (AMD EPYC).", "r²SCAN relaxation of the crystal with its guest, from a shake, in VASP (22 atoms): 404 s on 32 vCPUs (Intel Xeon)."]}